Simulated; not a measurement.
{"material": "P4₂/mnm TiO₂(100) on F-43m ZrCoBi(110)", "family": "junctions of semiconductors and insulators", "design": {"substrate": "ZrCoBi", "film": "TiO2", "fit": 1}, "method": "One abrupt interface between two stoichiometric slabs in vacuum, at 0 K, with the film strained to the substrate. Indices are on the axes of each space group's standard setting. Each crystal was relaxed beforehand in r²SCAN+rVV10 in VASP. The learned potential PET-MAD ranked its faces and endings, and with D3 chose the arrangement, and but for magnetic metals and some other magnets set the film's thinning and inner displacements and each slab's far face, which DFT holds as they are. r²SCAN+rVV10 in our DFT code (PAW, 480 eV, dipole correction) relaxed up to 6 Å on each side of the interface, and the same atoms of each slab alone, for up to three pairs of endings. The values are those of the pair with the highest work of separation less the cost of its two cuts, which is the potential's less what the bare slabs gain in DFT. Band edges are those of the unstrained bulk crystals in HSE06, plus any spin–orbit shift from r²SCAN in VASP, lined up by the atoms' potentials in each slab's middle, and followed to the interface along any field there.", "check_against_measurements": {"summary": "The valence offsets were compared with published measurements on 103 pairs, whatever face was measured, and the conduction offsets on 40, many of them derived from measured gaps. They were 0.91 and 0.93 eV off (root mean square). Half of the valence offsets were within 0.38 eV, but 19 missed by over 1 eV, and the worst by 3.9 eV. Sorted afterwards, those with a face that is said to be made neutral by a partly filled plane, or with a warning of a field, did no better than predicting no change, and those with a gap of over 6 eV were about 1.2 eV off. The work and the dipole are unchecked. About a fifth of the library was added after this comparison: most of its magnets, ordered alloys and semimetals, every crystal of over 24 atoms, and those with Pr, Nd or a noble gas.", "properties": {"valence offset": {"bar": "missed, with a mean error in a change of 0.92 eV, against a bar of 0.35 and 1.76 for predicting no change", "least_change_taken_as_resolved": "0.95 eV"}, "conduction offset": {"bar": "missed, with a mean error in a change of 0.70 eV, against a bar of 0.35 and 1.42 for predicting no change", "least_change_taken_as_resolved": "0.95 eV"}}}, "known_limit": "Our DFT code often warns that a k-mesh, which is shifted off Γ, lacks the crystal's symmetry. For 107 bulk crystals with that warning, the HSE06 gaps were within 0.1 eV of VASP's. Its effect on the slabs is untested.", "warnings": ["Nothing tests how far the two crystals would react in time, or whether this interface could be grown. Other faces, endings or oxygen contents can give very different values."], "caution": "Some of these results are doubtful; see the notes after them.", "substrate": {"formula": "ZrCoBi", "space_group": "F-43m", "lattice_lengths_A": [6.167, 6.167, 6.167], "face": "(110)", "cells_in_the_ending": 1, "outer_planes_before_relaxing": "ZrCoBi, ZrCoBi at 2.2 Å", "on_the_relaxed_bare_face": "each element's outermost atom lies at a depth of 0.0 Å for Bi, 0.4 Å for Zr and 0.5 Å for Co", "hse06_gap_eV": 1.3, "r2scan_rvv10_gap_without_spin_orbit_coupling_eV": 1.14, "spin_orbit_coupling_included": true, "bare_ionisation_energy_eV": 4.5, "bare_electron_affinity_eV": 3.2}, "film": {"formula": "TiO2", "space_group": "P4_2/mnm", "lattice_lengths_A": [4.587, 4.587, 2.957], "face": "(100)", "cells_in_the_ending": 1, "outer_planes_before_relaxing": "O, Ti at 0.9 Å, O at 1.8 Å, O at 2.3 Å", "on_the_relaxed_bare_face": "each element's outermost atom lies at a depth of 0.0 Å for O and 0.9 Å for Ti", "note": "The lattice lengths are the unstrained crystal's, and the bare levels the strained film's.", "hse06_gap_eV": 3.37, "r2scan_rvv10_gap_without_spin_orbit_coupling_eV": 2.21, "spin_orbit_coupling_included": false, "bare_ionisation_energy_eV": 8.19, "bare_electron_affinity_eV": 4.82}, "fit": "2 cells of TiO₂(100) on 1 of ZrCoBi(110), with [010] along [1-10], in 26.9 Å² and 81 atoms; the film is strained by +4.3% and −4.9% in the plane and +0.9% along its normal", "values": {"valence_offset_eV": -2.45, "conduction_offset_eV": -0.37, "work_of_separation_J_per_m2": 1.62, "shortest_distance_across_A": 1.9, "interface_dipole_eV": 1.25, "alignment": "staggered (type II), with the lower conduction edge in TiO₂ and the higher valence edge in ZrCoBi"}, "standard_errors": {}, "definitions": {"valence_offset_eV": "The film's valence edge less the substrate's.", "conduction_offset_eV": "The film's conduction edge less the substrate's.", "work_of_separation_J_per_m2": "The energy to part the interface into two relaxed slabs, with the film still strained.", "shortest_distance_across_A": "The shortest distance between an atom of the substrate and one of the film.", "interface_dipole_eV": "How far joining raises the film's levels against the substrate's, from where a common vacuum level puts them."}, "search": ["the learned potential PET-MAD, with D3's dispersion, relaxed 32 placings, and has a work of separation of 1.96 J/m² for this one", "ZrCoBi ends, before relaxing and in one cell of its face, in ZrCoBi, ZrCoBi at 2.2 Å", "TiO₂ ends, before relaxing and in one cell of its face, in O, Ti at 0.9 Å, O at 1.8 Å, O at 2.3 Å"], "other_endings": [], "bonding": "shortest distance across 1.90 Å (O–Co, the film's atom first); contacts within 1.17 times their covalent radii and 0.7 Å of both atoms' shortest: O–Co 3.7 per nm² at 1.90 Å, O–Zr 7.4 per nm² at 2.10–2.20 Å, Ti–Bi 7.4 per nm² at 3.17 Å", "structure": {"cell_A": [[4.361, 0.0, 0.0], [0.0, 6.167, 0.0], [0.0, 0.0, 56.0]], "symbols": "Zr Co Bi Zr Co Bi Zr Co Bi Zr Co Bi Zr Co Bi Zr Co Bi Zr Co Bi Zr Co Bi Zr Co Bi Zr Co Bi Zr Co Bi O Ti O O Ti O O Ti O O Ti O O Ti O O Ti O O Ti O O Ti O O Ti O O Ti O O Ti O O Ti O O Ti O O Ti O O Ti O O Ti O", "substrate_atoms": 33, "positions_from_the_learned_potential_A": [[4.36, 6.14, 7.64], [2.18, 4.61, 7.7], [4.36, 3.04, 7.26], [2.18, 3.11, 9.59], [4.36, 1.5, 9.64], [2.18, 0.03, 9.74], [0.0, 6.15, 11.87], [2.18, 4.62, 11.87], [4.36, 3.07, 11.82], [2.18, 3.08, 14.01], [0.0, 1.54, 14.01], [2.18, 0.0, 14.01], [0.0, 6.17, 16.19], [2.18, 4.63, 16.19], [0.0, 3.08, 16.19], [2.18, 3.08, 18.37], [0.0, 1.54, 18.37], [2.18, 0.0, 18.37], [0.0, 0.0, 20.56], [2.18, 4.63, 20.56], [0.0, 3.08, 20.56], [2.18, 3.08, 22.74], [0.0, 1.54, 22.74], [2.18, 0.0, 22.74], [0.02, 6.16, 24.92], [2.17, 4.63, 24.9], [4.35, 3.08, 24.89], [2.14, 3.08, 27.02], [0.03, 1.52, 27.07], [2.24, 0.0, 27.12], [0.29, 0.12, 29.45], [2.14, 4.63, 29.25], [4.22, 3.14, 29.14], [3.62, 0.08, 48.74], [4.15, 1.61, 47.83], [0.97, 0.08, 47.04], [3.06, 1.62, 46.4], [2.03, 0.08, 45.54], [1.24, 1.62, 44.68], [3.43, 0.08, 44.11], [4.25, 1.62, 43.22], [0.76, 0.08, 42.34], [2.94, 1.62, 41.8], [2.07, 0.08, 40.91], [1.2, 1.61, 40.02], [3.38, 0.07, 39.48], [4.25, 1.62, 38.59], [0.76, 0.08, 37.71], [2.94, 1.62, 37.17], [2.07, 0.08, 36.28], [1.19, 1.63, 35.39], [3.3, 0.07, 34.7], [4.32, 1.74, 33.94], [0.85, 0.1, 33.19], [3.16, 1.69, 32.36], [2.21, 0.06, 32.05], [1.47, 1.31, 30.71], [3.62, 3.16, 48.74], [4.15, 4.7, 47.83], [0.97, 3.17, 47.04], [3.06, 4.71, 46.4], [2.03, 3.16, 45.54], [1.24, 4.71, 44.68], [3.43, 3.17, 44.11], [4.25, 4.7, 43.22], [0.76, 3.17, 42.34], [2.94, 4.71, 41.8], [2.07, 3.16, 40.91], [1.2, 4.7, 40.02], [3.38, 3.16, 39.48], [4.25, 4.7, 38.59], [0.76, 3.17, 37.71], [2.94, 4.71, 37.17], [2.07, 3.16, 36.28], [1.19, 4.69, 35.39], [3.37, 3.17, 34.78], [4.21, 4.72, 34.03], [0.88, 3.14, 33.02], [3.15, 4.6, 32.4], [2.02, 3.13, 31.47], [1.25, 4.98, 30.89]], "relaxed_positions_A": [[4.36, 6.14, 7.64], [2.18, 4.61, 7.7], [4.36, 3.04, 7.26], [2.18, 3.11, 9.59], [4.36, 1.5, 9.64], [2.18, 0.03, 9.74], [0.0, 6.15, 11.87], [2.18, 4.62, 11.87], [4.36, 3.07, 11.82], [2.18, 3.08, 14.01], [0.0, 1.54, 14.01], [2.18, 0.0, 14.01], [0.0, 6.17, 16.19], [2.18, 4.63, 16.19], [0.0, 3.08, 16.19], [2.18, 3.08, 18.37], [0.0, 1.54, 18.37], [2.18, 0.0, 18.37], [0.0, 0.0, 20.56], [2.18, 4.63, 20.56], [0.0, 3.08, 20.56], [2.18, 3.08, 22.74], [0.0, 1.54, 22.74], [2.18, 0.0, 22.74], [0.01, 6.17, 24.93], [2.17, 4.63, 24.92], [4.34, 3.09, 24.89], [2.13, 3.08, 27.03], [0.02, 1.54, 27.08], [2.24, -0.01, 27.16], [0.27, 0.18, 29.46], [2.15, 4.65, 29.31], [4.22, 3.19, 29.16], [3.65, 0.04, 48.75], [4.18, 1.57, 47.85], [1.0, 0.04, 47.06], [3.09, 1.58, 46.42], [2.05, 0.04, 45.56], [1.27, 1.58, 44.7], [3.46, 0.04, 44.12], [4.28, 1.58, 43.24], [0.79, 0.04, 42.35], [2.97, 1.58, 41.81], [2.1, 0.04, 40.92], [1.23, 1.57, 40.04], [3.41, 0.03, 39.5], [4.28, 1.58, 38.61], [0.79, 0.04, 37.72], [2.97, 1.58, 37.18], [2.1, 0.04, 36.29], [1.22, 1.6, 35.45], [3.34, 0.02, 34.78], [4.36, 1.74, 33.92], [0.89, 0.06, 33.24], [3.19, 1.63, 32.4], [2.21, 0.04, 31.99], [1.44, 1.35, 30.75], [3.65, 3.12, 48.75], [4.18, 4.66, 47.85], [1.0, 3.13, 47.06], [3.09, 4.67, 46.42], [2.05, 3.12, 45.56], [1.27, 4.67, 44.7], [3.46, 3.13, 44.12], [4.28, 4.66, 43.24], [0.79, 3.13, 42.35], [2.97, 4.67, 41.81], [2.1, 3.12, 40.92], [1.23, 4.66, 40.04], [3.41, 3.12, 39.5], [4.28, 4.66, 38.61], [0.79, 3.13, 37.72], [2.97, 4.67, 37.18], [2.1, 3.12, 36.29], [1.21, 4.65, 35.44], [3.41, 3.14, 34.82], [4.24, 4.72, 34.03], [0.91, 3.12, 33.06], [3.14, 4.6, 32.45], [2.04, 3.14, 31.46], [1.2, 4.98, 30.92]], "largest_force_eV_per_A": 0.049}, "notes_on_the_results": {"warnings": ["Alone, the slab of ZrCoBi has states deep in its gap, as a face that isn't fully reconstructed does. Its bare levels, the dipole and the work may therefore be far from a real surface's, and so may the line-up where the crystals hardly bond."]}, "run_times": ["structure search with the learned potential PET-MAD and D3 (81 atoms): 201 s on 16 vCPUs (AMD EPYC).", "r²SCAN+rVV10 potentials and edges of a bulk crystal in our DFT code, 2 runs (3 to 6 atoms): 4 to 6 s each on 16 vCPUs (AMD EPYC).", "HSE06 band edges of a bulk crystal in our DFT code, 2 runs (3 to 6 atoms): 6 to 12 s each on 16 vCPUs (AMD EPYC, Intel Xeon).", "r²SCAN+rVV10 relaxation of a slab in our DFT code, 3 runs (33 to 81 atoms): 42 to 412 s each on 16 vCPUs (AMD EPYC, Intel Xeon).", "r²SCAN+rVV10 single point of a slab in our DFT code, 3 runs (33 to 81 atoms): 13 to 283 s each on 16 vCPUs (AMD EPYC, Intel Xeon)."]}